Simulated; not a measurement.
{"material": "amorphous Si₇₁Y₁₃Al₉Ti₇ oxynitride with 5% N", "family": "silicate, aluminate and oxynitride glasses", "design": {"Al": 9, "Mg": 0, "Sr": 0, "La": 0, "Y": 13, "Sc": 0, "Ta": 0, "Ti": 7, "nitrogen": 5}, "nominal_atomic_percent": {"Si": 24.97, "Y": 4.57, "Al": 3.17, "Ti": 2.46, "O": 61.59, "N": 3.24}, "method": "One small cell of this glass, which a learned potential quenched from the melt. r²SCAN in the DFT code relaxed the atoms without spin, in a cell whose volume the potential had set, and HSE06 was run on the result. A gap lies between a cell's highest filled and lowest empty levels at Γ, so tail and defect states count. The formation energy is from the elements' crystals and O₂ and N₂ molecules, with no correction. The quench is many orders of magnitude faster than any real melt's, and the glass has no hydrogen or pores, so a deposited film may be denser or lighter. This composition may crystallise, unmix or lose nitrogen when it is really melted.", "check_against_measurements": "None of these values has been checked against measurements.", "atoms_in_the_cell": {"Al": 3, "N": 2, "O": 50, "Si": 20, "Ti": 2, "Y": 3}, "shows_crystalline_order": false, "formation_energy_ev_per_atom": -2.95, "r2scan_gap_ev": 4.475, "hse06_gap_ev": 5.754, "relaxation": {"converged": true, "steps": 12, "energy_change_ev": -0.171, "largest_force_left_ev_per_angstrom": 0.035}, "structure_from_the_learned_potential": {"cubic_cell_side_angstrom": 10.461, "positions_angstrom": {"Al": [[4.657, 5.669, 4.774], [9.331, 0.67, 1.239], [2.088, 7.841, 2.979]], "N": [[1.715, 9.196, 9.653], [8.765, 2.443, 1.198]], "O": [[8.736, 7.729, 1.805], [0.109, 3.454, 3.611], [0.077, 6.18, 5.8], [8.665, 7.879, 7.503], [1.928, 9.441, 3.605], [1.828, 0.893, 6.425], [8.524, 3.839, 5.486], [6.271, 8.399, 8.634], [5.333, 4.002, 4.874], [2.408, 6.561, 9.135], [1.946, 3.47, 5.429], [4.344, 9.459, 10.196], [0.122, 7.11, 10.423], [9.725, 10.192, 10.338], [0.571, 7.349, 7.804], [1.043, 1.468, 9.574], [6.047, 4.237, 7.343], [2.524, 0.24, 1.343], [7.91, 10.3, 8.21], [6.825, 9.042, 6.096], [1.183, 3.259, 7.734], [7.778, 4.272, 10.365], [2.177, 1.617, 3.617], [3.08, 6.474, 3.683], [4.913, 6.867, 10.129], [8.572, 7.35, 5.057], [3.762, 5.375, 6.417], [10.458, 3.918, 9.955], [7.024, 1.814, 6.909], [0.126, 0.676, 2.459], [9.668, 5.264, 1.56], [6.551, 8.616, 0.815], [3.115, 5.423, 0.912], [2.825, 8.081, 1.413], [2.568, 4.025, 2.909], [4.935, 5.217, 2.856], [0.068, 10.245, 7.856], [8.077, 10.347, 2.157], [6.926, 1.813, 9.598], [3.705, 2.781, 7.19], [6.817, 8.497, 3.449], [6.832, 2.202, 4.138], [0.223, 8.9, 5.773], [5.945, 2.865, 1.383], [3.966, 4.639, 8.957], [5.897, 6.777, 5.149], [7.591, 4.589, 3.065], [0.579, 6.979, 2.705], [9.87, 0.928, 5.476], [9.219, 2.213, 8.359]], "Si": [[0.517, 10.381, 9.375], [7.777, 1.423, 8.257], [9.854, 7.605, 6.379], [1.149, 7.632, 9.289], [7.204, 2.786, 0.397], [1.692, 0.325, 2.761], [3.675, 5.884, 9.946], [9.249, 4.012, 0.602], [0.382, 10.45, 6.3], [1.653, 3.117, 3.842], [10.034, 6.869, 1.444], [3.386, 5.318, 2.481], [0.189, 2.682, 8.926], [2.214, 2.426, 6.672], [2.888, 9.371, 0.459], [5.545, 8.365, 10.062], [7.007, 7.9, 4.94], [7.41, 8.904, 7.614], [7.549, 8.83, 2.054], [4.465, 4.244, 7.452]], "Ti": [[6.148, 3.634, 3.093], [6.865, 3.315, 5.886]], "Y": [[9.368, 5.378, 4.066], [1.635, 5.491, 7.052], [8.967, 1.917, 3.894]]}}, "structure_relaxed_by_dft": {"cubic_cell_side_angstrom": 10.461, "positions_angstrom": {"Al": [[4.776, 5.626, 4.824], [9.33, 0.694, 1.199], [2.047, 7.883, 2.928]], "N": [[1.714, 9.239, 9.607], [8.74, 2.455, 1.137]], "O": [[8.721, 7.749, 1.775], [0.096, 3.461, 3.612], [0.112, 6.147, 5.835], [8.724, 7.884, 7.534], [1.876, 9.484, 3.539], [1.842, 0.864, 6.439], [8.5, 3.811, 5.49], [6.302, 8.316, 8.647], [5.365, 3.951, 4.906], [2.441, 6.588, 9.179], [1.939, 3.431, 5.43], [4.346, 9.426, 10.149], [0.15, 7.14, 10.43], [9.732, 10.166, 10.339], [0.619, 7.332, 7.818], [0.988, 1.497, 9.57], [6.056, 4.163, 7.359], [2.542, 0.263, 1.294], [7.881, 10.272, 8.311], [6.888, 9.042, 6.135], [1.118, 3.248, 7.703], [7.712, 4.294, 10.35], [2.207, 1.645, 3.568], [3.06, 6.58, 3.619], [4.949, 6.845, 10.191], [8.624, 7.347, 5.084], [3.793, 5.376, 6.418], [10.397, 3.964, 9.891], [7.015, 1.712, 6.885], [0.143, 0.755, 2.398], [9.624, 5.272, 1.524], [6.522, 8.667, 0.851], [3.154, 5.391, 0.939], [2.758, 8.099, 1.34], [2.55, 4.107, 2.977], [4.941, 5.228, 2.955], [0.01, 10.272, 7.835], [8.1, 10.371, 2.165], [6.858, 1.836, 9.581], [3.665, 2.801, 7.219], [6.869, 8.524, 3.487], [6.834, 2.187, 4.155], [0.275, 8.874, 5.786], [5.916, 2.856, 1.396], [3.966, 4.665, 8.953], [5.988, 6.764, 5.181], [7.608, 4.506, 3.045], [0.535, 6.991, 2.704], [9.903, 0.883, 5.414], [9.163, 2.193, 8.371]], "Si": [[0.495, 10.403, 9.35], [7.725, 1.4, 8.274], [9.883, 7.589, 6.385], [1.182, 7.658, 9.303], [7.155, 2.803, 0.383], [1.692, 0.374, 2.699], [3.7, 5.888, 9.98], [9.189, 4.033, 0.553], [0.397, 10.434, 6.28], [1.648, 3.127, 3.839], [10.014, 6.87, 1.43], [3.402, 5.376, 2.525], [0.126, 2.693, 8.907], [2.194, 2.408, 6.681], [2.892, 9.402, 0.411], [5.56, 8.348, 10.075], [7.065, 7.917, 4.971], [7.446, 8.881, 7.655], [7.557, 8.858, 2.069], [4.485, 4.229, 7.462]], "Ti": [[6.148, 3.589, 3.111], [6.865, 3.218, 5.885]], "Y": [[9.337, 5.333, 4.095], [1.663, 5.485, 7.116], [8.96, 1.891, 3.848]]}}, "run_times": ["a learned potential's quench at 7 K/ps in LAMMPS, 4 melts to a run, 4 runs (401 atoms): 5,648 to 5,798 s each on 4 vCPUs (AMD EPYC).", "a learned potential's quench of 6 small cells in LAMMPS (82 atoms): 468 s on 4 vCPUs (AMD EPYC).", "r²SCAN relaxation, 6 runs (80 to 82 atoms): 29 to 107 s each on 16 vCPUs (AMD EPYC).", "r²SCAN single point, 6 runs (80 to 82 atoms): 7 to 15 s each on 16 vCPUs (AMD EPYC).", "HSE06 single point, 6 runs (80 to 82 atoms): 13 to 25 s each on 16 vCPUs (AMD EPYC)."]}